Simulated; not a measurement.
{"material": "Pm-3m PdCu₃(100) on Pca2₁ HfO₂(100)", "family": "metals on semiconductors and insulators", "design": {"substrate": "HfO2 Pca2_1", "film": "PdCu3", "fit": 1}, "method": "One abrupt interface between two stoichiometric slabs in vacuum, at 0 K, with the film strained to the substrate. Indices are on the axes of each space group's standard setting. Each crystal was relaxed beforehand in r²SCAN+rVV10 in VASP. The learned potential PET-MAD ranked its faces and endings, and with D3 chose the arrangement, and but for magnetic metals and some other magnets set the film's thinning and inner displacements and each slab's far face, which DFT holds as they are. r²SCAN+rVV10 in our DFT code (PAW, 480 eV, dipole correction) relaxed up to 6 Å on each side of the interface, and the same atoms of each slab alone, for up to three pairs of endings. The values are those of the pair with the highest work of separation less the cost of its two cuts, which is the potential's less what the bare slabs gain in DFT. Band edges are those of the unstrained bulk crystals in HSE06, plus any spin–orbit shift from r²SCAN in VASP, lined up by the atoms' potentials in each slab's middle, and followed to the interface along any field there.", "check_against_measurements": {"summary": "The barriers were compared with published measurements on 249 pairs, whatever face was measured and with a pair's two barriers related by its measured gap, and were 0.45 eV off for electrons and 0.53 for holes (root mean square), with the largest misses on wide gaps. Their differences between two substrates under one metal beat predicting none, though for electrons only narrowly without the gaps of over 5 eV, but those between two metals on one substrate didn't: they were 0.44 eV off against 0.38, though 70% of those measured at 0.2 eV or more had the right sign. The works were compared with those of 62 pairs, mostly from liquid drops on ceramics or glass and then raised by 28% (the median by which the solid metals' calculated surface energies exceed their liquids' measured surface tensions), and were 0.76 J/m² too high on average, most of all on nitrides, SiC and diamond, and their differences were worse than predicting none (1.04 against 0.54 J/m²). The dipole is unchecked. Where two metals' barriers were calculated to differ by 0.65 eV or more, the measured difference was typically a third of that, so a ranking of metals is the calculation's, and may not hold in real contacts. The 25 electron barriers that were calculated at 0.6 eV or less, with 1.5 eV or more for holes, were 0.5 eV too low on average. About a fifth of the library was added after this comparison: most of its magnets, ordered alloys and semimetals, every crystal of over 24 atoms, and those with Pr, Nd or a noble gas. Eleven electron barriers with those metals, seven of them Cr's, were then 0.77 eV off, or 0.43 without Cr on BN, which was 2.2 eV too low. Three more were stopped unfinished.", "properties": {"electron barrier": {"bar": "missed, with an error in a change of substrate of 0.63 eV, against a bar of 0.40 and 1.31 for predicting no change", "least_change_taken_as_resolved": "0.65 eV"}, "hole barrier": {"bar": "missed, with an error in a change of substrate of 0.80 eV, against a bar of 0.40 and 1.71 for predicting no change", "least_change_taken_as_resolved": "0.8 eV"}}, "failed": {"a barrier's change between two metals on one substrate": "an error of 0.44 eV, against a bar of 0.40 and 0.38 for predicting no change", "work of separation": "an error in a change of 1.04 J/m², against a bar of 0.45 and 0.54 for predicting no change"}}, "known_limit": "Against measurements of liquid metals on crystals with a gap, this method's works of separation did worse than predicting no change. They are those of ideal, clean faces, and can be many times the measured ones, above all on diamond, SiC and nitrides.", "warnings": ["Nothing tests how far the two crystals would react in time, or whether this interface could be grown. Other faces, endings or oxygen contents can give very different values."], "caution": "Some of these results are doubtful; see the notes after them.", "substrate": {"formula": "HfO2", "space_group": "Pca2_1", "lattice_lengths_A": [5.223, 5.015, 5.037], "face": "(100)", "cells_in_the_ending": 1, "outer_planes_before_relaxing": "O, O at 0.5 Å, Hf at 1.1 Å, Hf at 1.4 Å (the cut goes through a plane of O₂, and leaves it partly filled, with O)", "on_the_relaxed_bare_face": "each element's outermost atom lies at a depth of 0.0 Å for O and 0.9 Å for Hf", "hse06_gap_eV": 6.04, "r2scan_rvv10_gap_without_spin_orbit_coupling_eV": 4.95, "spin_orbit_coupling_included": true, "bare_ionisation_energy_eV": 8.8, "bare_electron_affinity_eV": 2.76}, "film": {"formula": "PdCu3", "space_group": "Pm-3m", "lattice_lengths_A": [3.665, 3.665, 3.665], "face": "(100)", "cells_in_the_ending": 1, "outer_planes_before_relaxing": "PdCu, Cu₂ at 1.8 Å", "on_the_relaxed_bare_face": "each element's outermost atom lies at a depth of 0.0 Å for Pd and 0.2 Å for Cu", "note": "The lattice lengths are the unstrained crystal's, and the bare levels the strained film's.", "bare_work_function_eV": 4.99}, "fit": "2 cells of PdCu₃(100) on 1 of HfO₂(100), with [01-1] along [010], in 25.3 Å² and 74 atoms; the film is strained by −2.8% and −3.3% in the plane and +3.6% along its normal", "values": {"electron_barrier_eV": 1.84, "hole_barrier_eV": 4.2, "work_of_separation_J_per_m2": 1.26, "shortest_distance_across_A": 1.94, "interface_dipole_eV": 0.4}, "standard_errors": {}, "definitions": {"electron_barrier_eV": "The substrate's conduction edge less the Fermi level.", "hole_barrier_eV": "The Fermi level less the substrate's valence edge.", "work_of_separation_J_per_m2": "The energy to part the interface into two relaxed slabs, with the film still strained.", "shortest_distance_across_A": "The shortest distance between an atom of the substrate and one of the film.", "interface_dipole_eV": "How far joining raises the film's levels against the substrate's, from where a common vacuum level puts them."}, "search": ["the learned potential PET-MAD, with D3's dispersion, relaxed 32 placings of 2 pairs of endings, and has a work of separation of 1.39 J/m² for this one", "HfO₂ ends, before relaxing and in one cell of its face, in O, O at 0.5 Å, Hf at 1.1 Å, Hf at 1.4 Å (the cut goes through a plane of O₂, and leaves it partly filled, with O)", "PdCu₃ ends, before relaxing and in one cell of its face, in PdCu, Cu₂ at 1.8 Å"], "other_endings": ["in the same DFT with PdCu₃ ending in Cu₂, PdCu at 1.8 Å, which ranks 0.06 J/m² behind: electron barrier 1.56 eV, hole barrier 4.48 eV, dipole +0.46 eV and work of separation 1.20 J/m², with a bare work function of 4.78 eV for PdCu₃ and Cu–O nearest across (its joined cell's furthest atom, of O, moved 0.45 Å)"], "bonding": "shortest distance across 1.94 Å (Cu–O, the film's atom first); contacts within 1.17 times their covalent radii and 0.7 Å of both atoms' shortest: Cu–O 7.9 per nm² at 1.94–2.01 Å, Pd–Hf 15.8 per nm² at 3.00–3.57 Å", "structure": {"cell_A": [[5.015, 0.0, 0.0], [0.0, 5.037, 0.0], [0.0, 0.0, 46.08]], "symbols": "O O Hf Hf O O O O Hf Hf O O O O Hf Hf O O O O Hf Hf O O O O Hf Hf O O O O Hf Hf O O O O Hf Hf O O Cu Cu Pd Cu Cu Cu Pd Cu Cu Cu Pd Cu Cu Cu Pd Cu Cu Cu Pd Cu Cu Cu Pd Cu Cu Cu Pd Cu Cu Cu Pd Cu", "substrate_atoms": 42, "positions_from_the_learned_potential_A": [[0.01, 3.82, 6.64], [2.46, 1.13, 6.83], [1.2, 2.53, 7.58], [3.79, 4.99, 7.76], [2.72, 3.43, 8.45], [0.08, 1.29, 8.69], [0.11, 3.79, 9.23], [2.74, 0.84, 9.57], [3.82, 2.52, 10.17], [1.18, 5.01, 10.49], [2.18, 3.27, 11.06], [4.83, 1.26, 11.48], [4.82, 3.77, 11.79], [2.15, 0.69, 12.28], [1.17, 2.52, 12.8], [3.85, 0.0, 13.14], [2.87, 3.21, 13.66], [0.2, 1.26, 14.19], [0.2, 3.78, 14.35], [2.87, 0.69, 14.89], [3.85, 2.52, 15.41], [1.17, 0.0, 15.75], [2.15, 3.21, 16.27], [4.81, 1.26, 16.81], [4.81, 3.78, 16.96], [2.15, 0.69, 17.5], [1.17, 2.52, 18.02], [3.85, 0.0, 18.36], [2.87, 3.21, 18.88], [0.19, 1.26, 19.4], [0.18, 3.78, 19.68], [2.83, 0.75, 20.12], [3.82, 2.5, 20.64], [1.16, 0.02, 20.98], [2.24, 3.34, 21.58], [4.89, 1.31, 21.96], [4.9, 3.85, 22.44], [2.26, 0.86, 22.75], [1.23, 2.52, 23.3], [3.83, 0.06, 23.63], [2.59, 3.6, 24.31], [4.96, 1.48, 24.5], [1.26, 2.47, 39.44], [3.77, 2.47, 39.44], [0.0, 3.73, 37.59], [0.0, 1.21, 37.58], [1.25, 2.47, 35.7], [3.76, 2.47, 35.7], [0.0, 3.73, 33.83], [0.0, 1.22, 33.83], [1.26, 2.47, 31.93], [3.76, 2.47, 31.93], [0.01, 3.73, 30.06], [0.01, 1.22, 30.05], [1.27, 2.49, 28.18], [3.76, 2.48, 28.17], [4.98, 3.8, 26.26], [0.04, 1.27, 26.42], [3.77, 4.99, 39.44], [1.26, 4.99, 39.44], [2.51, 1.21, 37.59], [2.51, 3.73, 37.58], [3.76, 4.99, 35.7], [1.26, 4.99, 35.7], [2.51, 1.22, 33.83], [2.51, 3.73, 33.83], [3.76, 4.99, 31.93], [1.26, 4.99, 31.93], [2.51, 1.21, 30.06], [2.51, 3.73, 30.06], [3.76, 4.98, 28.19], [1.26, 4.98, 28.17], [2.54, 1.14, 26.3], [2.48, 3.66, 26.3]], "relaxed_positions_A": [[0.01, 3.82, 6.64], [2.46, 1.13, 6.83], [1.2, 2.53, 7.58], [3.79, 4.99, 7.76], [2.72, 3.43, 8.45], [0.08, 1.29, 8.69], [0.11, 3.79, 9.23], [2.74, 0.84, 9.57], [3.82, 2.52, 10.17], [1.18, 5.01, 10.49], [2.18, 3.27, 11.06], [4.83, 1.26, 11.48], [4.82, 3.77, 11.79], [2.15, 0.69, 12.28], [1.17, 2.52, 12.8], [3.85, 0.0, 13.14], [2.87, 3.21, 13.66], [0.2, 1.26, 14.19], [0.2, 3.78, 14.35], [2.87, 0.69, 14.89], [3.85, 2.52, 15.41], [1.17, 0.0, 15.75], [2.15, 3.21, 16.27], [4.81, 1.26, 16.81], [4.81, 3.78, 16.96], [2.15, 0.69, 17.5], [1.17, 2.52, 18.02], [3.85, 0.0, 18.36], [2.87, 3.21, 18.88], [0.2, 1.25, 19.37], [0.19, 3.78, 19.65], [2.85, 0.73, 20.11], [3.84, 2.5, 20.66], [1.19, 0.0, 20.99], [2.21, 3.29, 21.54], [4.89, 1.28, 21.93], [4.88, 3.83, 22.42], [2.25, 0.81, 22.75], [1.21, 2.48, 23.3], [3.81, 0.01, 23.67], [2.58, 3.52, 24.27], [4.94, 1.46, 24.47], [1.29, 2.47, 39.47], [3.8, 2.47, 39.47], [0.03, 3.73, 37.62], [0.03, 1.21, 37.61], [1.28, 2.47, 35.73], [3.79, 2.47, 35.73], [0.03, 3.73, 33.86], [0.03, 1.22, 33.86], [1.29, 2.47, 31.96], [3.8, 2.47, 31.96], [0.04, 3.73, 30.07], [0.04, 1.22, 30.05], [1.3, 2.49, 28.17], [3.79, 2.49, 28.15], [4.93, 3.87, 26.19], [0.15, 1.34, 26.39], [3.8, 4.99, 39.47], [1.29, 4.99, 39.47], [2.54, 1.21, 37.62], [2.54, 3.73, 37.61], [3.79, 4.99, 35.73], [1.29, 4.99, 35.73], [2.54, 1.22, 33.86], [2.54, 3.73, 33.86], [3.8, 4.99, 31.96], [1.29, 4.99, 31.96], [2.54, 1.21, 30.07], [2.54, 3.73, 30.07], [3.8, 4.98, 28.19], [1.29, 4.98, 28.14], [2.65, 1.07, 26.24], [2.42, 3.58, 26.27]], "largest_force_eV_per_A": 0.037}, "notes_on_the_results": {"warnings": ["HfO₂'s bare levels, and so the dipole, are those of its partly filled plane, and may be far from a real surface's. So may the line-up, where the crystals hardly bond."]}, "run_times": ["structure search with the learned potential PET-MAD and D3 (74 atoms): 148 s on 16 vCPUs (AMD EPYC).", "r²SCAN+rVV10 potentials and edges of a bulk crystal in our DFT code (12 atoms): 10 s on 16 vCPUs (Intel Xeon).", "HSE06 band edges of a bulk crystal in our DFT code (12 atoms): 11 s on 16 vCPUs (AMD EPYC).", "r²SCAN+rVV10 relaxation of a slab in our DFT code, 5 runs (32 to 74 atoms): 48 to 647 s each on 16 vCPUs (Intel Xeon).", "r²SCAN+rVV10 single point of a slab in our DFT code, 5 runs (32 to 74 atoms): 41 to 249 s each on 16 vCPUs (AMD EPYC, Intel Xeon)."]}